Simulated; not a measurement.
{"formula": "Ca5Sb2As2", "space_group": "Cmce", "property": "orbital make-up of the electronic states", "method": {"name": "r²SCAN+rVV10, with Löwdin's projections of the states", "program": "our DFT code", "known_error": "In our tests on 61 crystals, our DFT code and VASP agreed within 0.05 eV on a centre and 1 point on a share nine times in ten, but another choice of orbitals often changes a share by 10 to 60% of itself, and typically moves a centre by 0.1 eV, or by 0.3 for an early metal's d and 0.7 for a metal's p."}, "notes": ["Our DFT code projects the states on free atoms' orbitals, made orthogonal by Löwdin's method, and our own script averages over energy, so counts and shares are approximate.", "A shell's centre is the mean energy of the middle 80% of its filled states, over all its element's atoms, and its marks are the means around their 10% and 90% points. Its count includes its share of the bonds, so a formally empty shell has one too.", "Energies are from the valence-band top, and states are counted down to −17 eV. A shell may have gaps between its marks, so its centre is a mean and needn't be a level. Weight in a distant band can pull a mark far out, and the centre too.", "The shares of the highest filled and the lowest empty state are means over any states that are degenerate with them. Those within 0.3 eV can differ, since a flatter band nearby can outweigh that state.", "The rest of the states lies in shells that aren't named, such as most elements' outer s, or in no orbital, as between the atoms. Most metals' empty p shells aren't projected on, so their neighbours' counts and shares take in part of that weight.", "The empty d shell of Ca is projected on for the shares, and not for the counts.", "The d shell of Ca is wide enough to take in part of the neighbours' states, so its weight in the filled states can be too high.", "These states are calculated without spin–orbit coupling, which would split Sb 5p."], "caution": "The crystal's structure or ground state is in some doubt; see the notes after the results.", "values": {"filled_shells": {"Sb 5s": {"electrons_per_atom": 1.7, "centre_eV": -9.34, "lower_mark_eV": -10.7, "upper_mark_eV": -7.0}, "Sb 5p": {"electrons_per_atom": 4.5, "centre_eV": -2.48, "lower_mark_eV": null, "upper_mark_eV": -0.9}, "As 4s": {"electrons_per_atom": 1.8, "centre_eV": -9.55, "lower_mark_eV": -9.8, "upper_mark_eV": -8.9}, "As 4p": {"electrons_per_atom": 5.0, "centre_eV": -1.42, "lower_mark_eV": -2.6, "upper_mark_eV": -0.5}}, "shares_within_0.3_eV_of_the_valence_band_top_percent": {"As 4p": 68, "Ca 3d": 19, "Sb 5p": 10, "the rest": 3}, "shares_within_0.3_eV_of_the_conduction_band_bottom_percent": {"Sb 5p": 42, "Ca 3d": 42, "Sb 5s": 6, "As 4p": 1, "the rest": 9}, "shares_of_the_highest_filled_state_percent": {"As 4p": 71, "Ca 3d": 20, "Sb 5p": 8, "the rest": 1}, "shares_of_the_lowest_empty_state_percent": {"Sb 5p": 41, "Ca 3d": 40, "Sb 5s": 7, "As 4s": 1, "As 4p": 1, "the rest": 10}}, "structure": {"cell": {"a": 15.677, "b": 7.915, "c": 7.961}, "sites": [["Ca", "4a", 0, 0, 0], ["Ca", "16g", 0.1527, 0.171, 0.3383], ["Sb", "8f", 0, 0.1252, 0.626], ["As", "8d", 0.198, 0, 0]], "relaxed_in": "r²SCAN+rVV10", "starting_structure": "a guess, made by putting other elements into another crystal's structure, and relaxing or resizing it with learned potentials"}, "ground_state": {"method": "r²SCAN+rVV10", "program": "our DFT code", "energy_above_hull_meV_per_atom": 0, "magnetic_order": "none"}, "notes_on_the_results": {"notes": ["Part of Sb 5p lies far down, among the s bands, which pull its lower mark down to −4.2 eV, so that isn't given as a value.", "The remaining notes are on the crystal's structure and ground state.", "In r²SCAN+rVV10, a gap as narrow as this crystal's is often half the real one, or less."]}, "run_times": {"this_property": ["Our DFT code, r²SCAN+rVV10 single point with density of states, 2 runs (18 atoms, 4×4×4 k-mesh, 448-point k-mesh for the density of states): 44 to 52 s each on 16 vCPUs (AMD EPYC).", "Of these, the runs added for the analysis of the shells (methods run: r²SCAN+rVV10) used 12 vCPU-minutes.", "Of these, the runs added for the analysis of the band edges (methods run: r²SCAN+rVV10) used 14 vCPU-minutes.", "A calculation may also rest on runs that weren't added for it."]}}